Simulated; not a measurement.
{"formula": "BaCa2MoN4", "space_group": "Pbca", "property": "effective masses", "method": {"name": "r²SCAN without spin–orbit coupling or phonons, as the bare bands' conductivity masses, averaged over each edge's carriers at 300 K", "program": "The DFT code and BoltzTraP2 26.3.1", "known_error": "We have no test on bands as narrow as its holes', whose masses depend strongly on the functional, and whose real carriers often hop as small polarons, while in our tests the electrons' masses of 12 semiconductors were 8% off HSE06's."}, "notes": ["A carrier's mass is the harmonic mean over directions.", "The distance to the next band is the least at one k-point, among the states within 0.1 eV of the edge.", "Coordinates of k are in the reciprocal axes of the conventional cell.", "The remaining notes are on the crystal's structure and ground state.", "The gap in r²SCAN is typically 20 to 30% too narrow, by our tests."], "values": {"electron_mass_mₑ": 1.8, "electron_masses_by_direction_mₑ": {"along a": 0.97, "along c": 1.9, "along b": 8.2}, "electron_density_of_states_mass_mₑ": 3.3, "effective_density_of_conduction_states_at_300_K_per_cm3": 1.5e+20, "conduction_bottom_at": "zone-boundary point k = (0, 0.5, 0)", "distance_to_the_next_conduction_band_eV": 0.0, "hole_mass_mₑ": 6.6, "hole_masses_by_direction_mₑ": {"along c": 5.7, "along b": 7.0, "along a": 7.5}, "hole_density_of_states_mass_mₑ": 11, "effective_density_of_valence_states_at_300_K_per_cm3": 9.4e+20, "valence_top_at": "Γ", "distance_to_the_next_valence_band_eV": 0.0}, "structure": {"cell": {"a": 9.338, "b": 11.637, "c": 10.198}, "sites": [["Ba", "8c", 0.1813, 0.1217, 0.2384], ["Ca", "8c", 0.0326, 0.1034, 0.6224], ["Ca", "8c", 0.1238, 0.6322, 0.5391], ["Mo", "8c", 0.1985, 0.1114, 0.9023], ["N", "8c", 0.0595, 0.009, 0.8444], ["N", "8c", 0.1115, 0.2314, 0.9944], ["N", "8c", 0.1789, 0.528, 0.01], ["N", "8c", 0.1988, 0.6669, 0.7604]], "relaxed_in": "r²SCAN", "starting_structure": "a guess, made by putting other elements into another crystal's structure, and relaxing or resizing it with learned potentials"}, "ground_state": {"method": "r²SCAN", "program": "dft", "energy_above_hull_meV_per_atom": 0, "magnetic_order": "none"}, "notes_on_the_results": {"notes": ["Two bands meet at the conduction bottom, to within 5 meV."]}, "run_times": {"this_property": ["r²SCAN single point with band energies, 7 runs (64 atoms, 8 k-points): from 14 s (bands at 16 k-points) to 14 min (bands at 320 k-points) on 16 vCPUs, summing to 28 min.", "BoltzTraP2, band interpolation and Boltzmann transport (64 atoms, 23 bands, 376 irreducible k-points): 14 s on 4 vCPUs (AMD EPYC).", "Together these used 7.4 vCPU-hours."]}}